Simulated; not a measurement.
{"film": "amorphous In–Ga–Zn oxide (In:Ga:Zn = 10:1:1)", "defect": "an added O₂ molecule", "series": "O₂ molecules in amorphous In–Ga–Zn oxide (In:Ga:Zn = 10:1:1), from site to site", "method": "Plane-wave PAW DFT in our DFT code, at the one k-point (¼, ¼, ¼) and at the film's own fixed lattice. r²SCAN found the structures, with the middle of a smooth cutoff at 330 eV in the searches and then at 540 eV. HSE06, DD-PBE0 and HISS are single points at those structures, at 510 eV. DD-PBE0 has 1/ε∞ = 0.25 of exact exchange, by the film's calculated ε∞, and HISS is a double range-separated hybrid. An even number of electrons was relaxed without spin, and then tested for a lower magnetic state in r²SCAN, but not in the hybrids. \"HSE06, relaxed\" is no single point, but has each structure converged again in HSE06. At each charge DFT relaxed starting structures about the site. Where a first round of those gave a form of the wanted sort, with an even number of electrons, a learned potential proposed more. The lowest form of that sort was taken, which needn't be the lowest in the cell. Where hops were searched, it then settled, step by step, into any lower minimum that it reaches with its charge kept, either over less than 0.2 eV or, if that minimum is no hop away, by a way no higher than its lowest hop. The film wasn't annealed about it. The two added O stay bonded: as a molecule at 0, a superoxide at −1 and a peroxide at −2. Unlike other even forms, the molecule was relaxed with spin, as a triplet, and has to keep at least 1.4 of its spin of 2 on its own atoms. Two separate added O may lie lower, and so may the charge −4, as two oxide ions. The first starts lay within about 3.5 Å of the chosen O, and were followed wherever they relaxed to. No dispersion correction was added, which would lower a molecule's energy in the film. Its turning and rattling are treated as harmonic vibrations, which is crude in a wide void. A hop moves the defect by over 1.5 Å, or changes which anions are bonded to each other. It keeps its charge all the way, and in r²SCAN has a barrier back of at least 0.15 eV. Ways on which the charge leaves for a band weren't aimed at, and don't count. A hop may only cross the void that it's in, and leaving that can take several times as much, so the lowest doesn't show how mobile it is. It starts beside its cell's widest void, so the barriers to leaving that are probably higher than those between narrower places. Only the triplet's moves to other voids were aimed at, and at most sites only to those in which the molecule has at least 1.6 of its spin. That shuts out narrow voids, and any where it shares its spin with the film's O. A way counts if it keeps 1.4 at every minimum, though it may have less at a saddle. Splitting, or bonding to the film's O as a singlet, may be easier. A hop's barrier is r²SCAN's highest saddle over the start, with no zero-point energy or correction for images. Where it has several, those within 0.1 eV of that one were tested too, and some lower ones, as where its prefactor is large. Its rate adds the waiting time over any of them that lengthens the wait by a quarter or more in some method. An untested one may still be the slowest. A rate is along that one way, and counts no time in any minimum but the start. A hop's end may fall further. A single hop may be undone, so these aren't the activation energies of diffusion. Climbing-image nudged elastic bands (NEBs) ran towards the likeliest neighbouring minima. A saddle was sought at each hump, and any that converged was relaxed down both sides, until saddles, or NEBs with no hump, joined the two ends, or a few rounds had run. The lowest hops found are given, with each sort of end in turn. Rates are from harmonic transition-state theory with quantum modes and no thermal expansion, times Skodje and Truhlar's tunnelling factor for a parabolic barrier. A prefactor is one saddle's rate divided by exp(−barrier/kT), so it includes the zero-point energy, which the barrier leaves out. Every method's rate has r²SCAN's prefactor, in which any other mode within 15 cm⁻¹ of zero counts as 15. The modes are the whole cell's, at the lower cutoff. Structures and charges are r²SCAN's. A way that was still unjoined after a few rounds of NEBs was dropped, unless those put it under every joined hop, in which case more were run. In, Ga and Zn count as bonded to O, F or N within 2.65, 2.35 and 2.5 Å, and to Cl within 0.35 more. Two anions are bonded within 2.1 Å, or 2.3 with Cl. A metal's count of O leaves out an added O₂. Its bond to O is broken or made if it passes that length by 0.15 Å on both sides.", "film's_making": "The film is modelled by 7 cubic, periodic and stoichiometric cells of 177 atoms, with no surface and no hydrogen of their own. A learned potential cooled each from a melt, at 30 K/ps from 1,900 to 700 K, at no pressure. Most compositions were cooled more slowly, but those like this one then tend to crystallise. 1 more of this film's cells was dropped for beginning to crystallise. r²SCAN relaxed the cells to zero pressure, though a cube keeps a shear stress of about 1 GPa, and aged them: it put a vacancy (neutral, and +2) or a proton at each O, or a hydride beside each metal atom, relaxed, undid that and relaxed again, and kept any form that was over 0.04 eV lower with no O–O or metal–metal bond. A wider search can still find lower ones. A sputtered or ALD film isn't made so, and its structure may differ.", "known_errors": "At 14 sites of seven such defects in two compositions, r²SCAN's search was repeated with about twice the starts and paths. Two, of F and Cl in an O's place, found lower starts and hadn't ended. Of the others' 14 lowest barriers, eight stayed within 0.05 eV, and six fell, by 3 to 23%, so a lower hop is often missed. Converged again in cells four times as large, in r²SCAN at the lower cutoff, 13 barriers moved by 0.06 eV (root mean square; 4% of their mean), and one of them by about 20%. Another, which moves 26 atoms, didn't converge there. At the same structures, 94 r²SCAN barriers, none of them O₂'s, differed in VASP by 0.05 eV (root mean square; 4% of their mean), and the oxide ion's by 9%. Against the RPA at the same structures, 131 barriers of F, Cl, N₂ and the oxide ion differed by 8% in r²SCAN, 4% in HSE06, 5% in DD-PBE0 and 14% in HISS (root mean squares, over their mean of 1.3 eV). These defects' prefactors weren't tested, and nor was the harmonic approximation.", "lab_check": "We know of no measured barrier or rate that is surely this defect's, so these values are unchecked.", "cell": {"atoms": "In60 Ga6 Zn6 O105", "side_Å": 13.31, "film's_density_g/cm³": 6.57}, "site": "cell 2, site 129, an O that was chosen beside its cell's widest void", "charges": [{"charge": "0", "start": {"it_is": "a triplet O₂ molecule", "bonds": ["O–O at 1.208 Å"], "its_anions": [{"atom": "O", "its_metals_(and_how_many_O_each_has)": "In at 2.64 Å (5 O)", "Bader_charge_e": -0.13, "spin": 0.83}, {"atom": "O", "its_metals_(and_how_many_O_each_has)": "none", "Bader_charge_e": -0.01, "spin": 0.97}]}, "other_charges'_lowest_forms,_with_electrons_at_the_conduction_edge": {"−1": {"away_Å": 6.0, "over_this_start,_with_that_move_but_no_barrier_eV": {"r²SCAN": -0.28, "HSE06": -0.48, "DD-PBE0": -0.79, "HISS": -1.09, "HSE06, relaxed": -0.5}}, "−2": {"away_Å": 6.2, "over_this_start,_with_that_move_but_no_barrier_eV": {"r²SCAN": -0.74, "HSE06": -1.06, "DD-PBE0": -1.67, "HISS": -2.08, "HSE06, relaxed": -1.09}}}, "search": "12 relaxations at neighbouring places, 9 NEBs and 7 saddles, some of which may be the same", "hops": "None with a converged saddle, and its charge and spin kept all the way, was found within about 3.5 eV, which doesn't show that there is none.", "notes": ["r²SCAN's search found a way at about 1.97 eV on which its charge or spin doesn't stay in place, and which isn't counted.", "In r²SCAN, HSE06, DD-PBE0, HISS and relaxed HSE06, another charge's lowest form lies under this one, so it may sooner change its charge in a film that has free electrons. Doing so in place may take more."]}], "note_on_the_runs": "A run of rough relaxations has up to four, with the time of all and the steps of the longest.", "run_times": ["rough r²SCAN relaxations of a search, in our DFT code, 3 runs (179 atoms): 898 to 1,229 s each on 8 vCPUs (AMD EPYC).", "rough r²SCAN bands, with their saddles and descents, in our DFT code, 9 runs (179 atoms): 472 to 10,524 s each on 8 vCPUs (AMD EPYC, Intel Xeon)."]}